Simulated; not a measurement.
{"formula": "K2NaSbSe4", "space_group": "I-42m", "property": "orbital make-up of the electronic states", "method": {"name": "r²SCAN+rVV10, with Löwdin's projections of the states", "program": "our DFT code", "known_error": "In our tests on 61 crystals, our DFT code and VASP agreed within 0.05 eV on a centre and 1 point on a share nine times in ten, but another choice of orbitals often changes a share by 10 to 60% of itself, and typically moves a centre by 0.1 eV, or by 0.3 for an early metal's d and 0.7 for a metal's p."}, "notes": ["Our DFT code projects the states on free atoms' orbitals, made orthogonal by Löwdin's method, and our own script averages over energy, so counts and shares are approximate.", "A shell's centre is the mean energy of the middle 80% of its filled states, over all its element's atoms, and its marks are the means around their 10% and 90% points. Its count includes its share of the bonds, so a formally empty shell has one too.", "Energies are from the valence-band top, and states are counted down to −17 eV. A shell may have gaps between its marks, so its centre is a mean and needn't be a level. Weight in a distant band can pull a mark far out, and the centre too.", "The shares of the highest filled and the lowest empty state are means over any states that are degenerate with them. Those within 0.3 eV can differ, since a flatter band nearby can outweigh that state.", "The rest of the states lies in shells that aren't named, such as most elements' outer s, or in no orbital, as between the atoms. Most metals' empty p shells aren't projected on, so their neighbours' counts and shares take in part of that weight.", "These states are calculated without spin–orbit coupling, which would split Sb 5p and Se 4p.", "The remaining notes are on the crystal's structure and ground state.", "The gap in r²SCAN+rVV10 is typically 20 to 30% too narrow, by our tests."], "structure": {"cell": {"a": 7.982, "c": 7.302}, "sites": [["K", "4c", 0, 0.5, 0], ["Na", "2a", 0, 0, 0], ["Sb", "2b", 0, 0, 0.5], ["Se", "8i", 0.1773, 0.1773, 0.2946]], "relaxed_in": "r²SCAN+rVV10", "starting_structure": "a guess, made by putting other elements into another crystal's structure, and relaxing or resizing it with learned potentials"}, "values": {"filled_shells": {"K 3p": {"electrons_per_atom": 6.0, "centre_eV": -13.12, "lower_mark_eV": -13.4, "upper_mark_eV": -12.8}, "Sb 5s": {"electrons_per_atom": 1.4, "centre_eV": -9.91, "lower_mark_eV": -13.6, "upper_mark_eV": -7.8}, "Sb 5p": {"electrons_per_atom": 2.6, "centre_eV": null, "lower_mark_eV": null, "upper_mark_eV": -2.9}, "Se 4p": {"electrons_per_atom": 4.8, "centre_eV": -1.4, "lower_mark_eV": -3.9, "upper_mark_eV": -0.4}}, "shares_within_0.3_eV_of_the_valence_band_top_percent": {"Se 4p": 98, "the rest": 2}, "shares_within_0.3_eV_of_the_conduction_band_bottom_percent": {"Se 4p": 65, "Sb 5s": 28, "the rest": 6}, "shares_of_the_highest_filled_state_percent": {"Se 4p": 99, "the rest": 1}, "shares_of_the_lowest_empty_state_percent": {"Se 4p": 62, "Sb 5s": 30, "the rest": 8}}, "ground_state": {"method": "r²SCAN+rVV10", "program": "our DFT code", "energy_above_hull_meV_per_atom": 0, "magnetic_order": "none"}, "notes_on_the_results": {"notes": ["Part of Sb 5p lies far down, among the s bands, which pull its lower mark down to −11.9 eV, and can pull its centre too, which comes out at −4.88 eV, so neither is given as a value.", "The highest energy at which K 3p holds most of the states is −12.73 eV, and the next band begins 0.70 eV above that."]}, "run_times": {"this_property": ["Our DFT code, r²SCAN+rVV10 single point with density of states (8 atoms, 5×5×5 k-mesh, 11×11×11 k-mesh for the density of states): 47 s on 16 vCPUs (Intel Xeon)."]}}